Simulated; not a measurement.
{"material": "amorphous Ge₂₄As₅S₃₅.₅Te₃₅.₅", "family": "chalcogenide glasses", "design": {"Ge": 24, "As": 5, "Sb": 0, "Si": 0, "Ga": 0, "chalcogens": {"Te": 50, "S": 50}}, "nominal_atomic_percent": {"Ge": 24, "As": 5, "S": 35.5, "Te": 35.5}, "method": "One small cell of this glass, which a learned potential quenched from the melt. r²SCAN-D3 in the DFT code relaxed the atoms without spin, in a cell whose volume the potential had set, and HSE06 was run on the result. A gap lies between a cell's highest filled and lowest empty levels at Γ. The gap without tail states leaves about four orbitals per hundred atoms out of each band. The formation energy is from the elements' crystals, with no correction. The quench is many orders of magnitude faster than any real melt's, and the glass has no hydrogen or pores, so a deposited film may be denser or lighter. This composition may crystallise or unmix when it is really melted. In tests r²SCAN-D3 lowered the potential's resting cells by 20 to 75 meV/atom, so the potential's structures are approximate.", "check_against_measurements": "None of these values has been checked against measurements.", "atoms_in_the_cell": {"As": 4, "Ge": 19, "S": 28, "Te": 28}, "shows_crystalline_order": false, "formation_energy_ev_per_atom": -0.105, "r2scan_gap_ev": 0.693, "r2scan_gap_without_tail_states_ev": 1.256, "hse06_gap_ev": 1.019, "hse06_gap_without_tail_states_ev": 1.7, "relaxation": {"converged": true, "steps": 25, "energy_change_ev": -2.638, "largest_force_left_ev_per_angstrom": 0.05}, "structure_from_the_learned_potential": {"cubic_cell_side_angstrom": 13.59, "positions_angstrom": {"As": [[3.084, 4.444, 9.708], [3.346, 5.643, 12.001], [0.02, 12.314, 1.772], [10.914, 3.085, 3.924]], "Ge": [[11.254, 13.48, 6.252], [7.207, 11.64, 9.324], [13.357, 2.535, 7.116], [7.609, 4.439, 9.626], [2.67, 10.541, 3.382], [4.83, 12.037, 11.09], [10.711, 11.892, 8.713], [13.228, 6.046, 12.862], [2.534, 12.829, 12.778], [9.5, 6.931, 9.807], [5.208, 8.839, 4.829], [5.42, 2.773, 12.091], [0.864, 3.645, 10.549], [1.003, 2.653, 12.866], [1.916, 7.538, 4.677], [10.736, 6.471, 13.215], [7.407, 9.399, 7.142], [0.613, 8.697, 1.614], [8.25, 6.251, 1.509]], "S": [[7.241, 11.738, 7.122], [2.759, 9.283, 1.544], [1.954, 12.592, 2.912], [13.335, 5.611, 10.639], [11.094, 11.258, 6.592], [2.639, 1.296, 0.058], [5.342, 5.083, 12.731], [9.198, 10.912, 10.04], [10.32, 8.004, 11.587], [13.331, 2.122, 9.324], [4.513, 11.9, 13.291], [13.576, 8.304, 13.085], [9.035, 4.99, 13.39], [0.71, 11.656, 13.296], [4.115, 2.549, 10.103], [1.657, 9.698, 5.182], [12.836, 10.281, 2.457], [13.42, 0.484, 6.178], [5.683, 10.202, 10.157], [0.455, 6.957, 3.046], [10.287, 0.45, 8.214], [6.415, 13.438, 10.388], [7.51, 2.783, 11.054], [4.794, 10.883, 3.969], [5.12, 8.842, 7.039], [2.764, 12.669, 10.546], [4.052, 7.041, 4.122], [9.857, 4.733, 9.608]], "Te": [[7.477, 4.591, 3.391], [13.394, 8.991, 9.195], [4.388, 0.737, 6.455], [9.021, 13.438, 13.43], [11.101, 0.626, 11.844], [7.412, 2.485, 1.448], [11.159, 3.79, 6.447], [7.015, 1.394, 6.997], [2.585, 8.763, 9.289], [6.905, 6.929, 10.009], [10.423, 7.644, 1.952], [1.861, 3.796, 6.137], [6.536, 4.085, 7.271], [4.209, 2.017, 4.047], [12.328, 2.096, 0.494], [7.871, 8.763, 4.436], [6.36, 7.842, 0.597], [8.874, 6.474, 5.851], [10.071, 0.57, 4.064], [10.504, 7.983, 7.646], [13.39, 2.886, 3.104], [6.094, 0.45, 2.738], [1.079, 6.331, 6.861], [1.787, 4.864, 0.544], [7.169, 10.347, 1.52], [9.696, 10.801, 0.529], [12.849, 11.538, 10.119], [3.356, 8.293, 11.883]]}}, "structure_relaxed_by_dft": {"cubic_cell_side_angstrom": 13.59, "positions_angstrom": {"As": [[3.002, 4.532, 9.88], [3.091, 5.519, 12.218], [0.399, 12.35, 1.912], [11.187, 3.018, 3.8]], "Ge": [[11.587, 13.445, 6.156], [7.094, 11.71, 9.007], [0.008, 2.501, 7.102], [7.703, 4.32, 9.722], [2.866, 10.31, 3.523], [4.827, 12.213, 10.896], [10.81, 12.068, 8.679], [12.946, 6.031, 13.016], [2.567, 12.952, 12.675], [9.593, 6.82, 9.763], [5.102, 8.236, 5.074], [5.334, 2.555, 12.141], [0.802, 3.673, 10.585], [0.677, 2.546, 12.828], [1.781, 7.367, 4.799], [10.546, 6.617, 13.218], [7.229, 9.011, 7.344], [0.562, 8.64, 1.794], [8.114, 6.532, 1.421]], "S": [[6.9, 11.352, 6.875], [2.722, 9.09, 1.676], [2.357, 12.422, 3.116], [13.264, 5.633, 10.823], [11.435, 11.263, 6.656], [2.484, 1.416, 13.56], [4.964, 4.764, 13.043], [9.102, 11.17, 9.814], [10.495, 7.998, 11.46], [13.364, 2.145, 9.339], [4.642, 12.249, 13.136], [13.568, 8.198, 13.283], [8.858, 5.216, 13.301], [0.951, 11.626, 13.406], [4.094, 2.652, 10.13], [1.705, 9.541, 5.28], [12.97, 10.425, 2.508], [0.187, 0.461, 6.219], [5.829, 10.323, 10.296], [0.206, 6.947, 3.229], [10.463, 0.594, 7.971], [6.104, 0.007, 9.706], [7.495, 2.86, 11.317], [4.993, 10.287, 4.097], [4.97, 8.195, 7.223], [2.675, 12.694, 10.47], [3.81, 6.667, 4.108], [9.964, 4.622, 9.705]], "Te": [[7.364, 4.845, 3.309], [13.354, 9.237, 9.821], [4.342, 0.872, 6.068], [8.635, 0.008, 12.94], [10.693, 0.967, 11.425], [8.013, 2.588, 1.893], [11.356, 3.66, 6.358], [6.966, 1.515, 6.533], [2.43, 8.906, 9.405], [7.027, 6.831, 10.06], [10.353, 7.847, 1.87], [2.225, 3.832, 6.647], [6.64, 4.106, 7.367], [4.07, 2.47, 3.812], [12.041, 1.674, 0.277], [7.739, 8.302, 4.644], [6.459, 8.332, 0.419], [9.632, 6.417, 5.699], [10.445, 0.488, 3.92], [10.732, 7.936, 7.657], [0.068, 2.709, 2.983], [5.511, 1.292, 1.869], [0.946, 6.25, 6.964], [1.208, 4.63, 0.804], [7.439, 10.582, 1.624], [9.737, 11.194, 0.309], [12.511, 11.813, 10.636], [3.505, 8.142, 11.792]]}}, "run_times": ["a learned potential's quench at 0.5 K/ps in LAMMPS, 4 melts to a run, 4 runs (400 atoms): 5,001 to 7,252 s each on 4 vCPUs (AMD EPYC, Intel Xeon).", "a learned potential's quench of 6 small cells in LAMMPS (79 atoms): 186 s on 4 vCPUs (Intel Xeon).", "r²SCAN-D3 relaxation, 6 runs (79 atoms): 126 to 918 s each on 16 vCPUs (AMD EPYC, Intel Xeon).", "r²SCAN-D3 single point, 6 runs (79 atoms): 11 to 25 s each on 16 vCPUs (AMD EPYC, Intel Xeon).", "HSE06 single point, 6 runs (79 atoms): 24 to 86 s each on 16 vCPUs (AMD EPYC, Intel Xeon)."]}